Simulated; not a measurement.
{"film": "amorphous In–Ga–Zn oxide (In:Ga:Zn = 3:1:1)", "defect": "a doubly ionised oxygen vacancy", "series": "Oxygen vacancies in whole cells of amorphous In–Ga–Zn oxides, from film to film", "method": "Plane-wave PAW DFT in our DFT code, at the one k-point (¼, ¼, ¼) and at the film's own fixed lattice. r²SCAN found the structures, with the middle of a smooth cutoff at 330 eV in the searches and then at 540 eV. HSE06, DD-PBE0 and HISS are single points at those structures, at 510 eV. DD-PBE0 has 1/ε∞ = 0.26 of exact exchange, by the film's calculated ε∞, and HISS is a double range-separated hybrid. An even number of electrons was relaxed without spin, and then tested for a lower magnetic state in r²SCAN, but not in the hybrids. \"HSE06, relaxed\" has each structure converged again in HSE06. The search alone was at the k-point (½, ½, ½). A site is named by the metals about its O in the perfect film. A vacancy's site is the O's place that is left over when all O are matched to those by the least movement. The vacancy was relaxed at every O, and again with each near O halfway into it. Further starts came from a learned potential, which relaxed nine hard shakes at every O, and annealed the 16 lowest sites for 16 ps at up to 900 K. The neutral vacancy was relaxed at every O and about the lowest ionised forms, with metals drawn together, but had no anneal of its own, which may raise the level. A neutral form counts only if it keeps its electrons, though one that gives them to the conduction band may lie lower. A minimum or a hop wasn't kept if its atoms that move over 0.5 Å (16 or more, for a neutral form) form a chain across the cell, and so join their own images. A glass can relax for good when it's disturbed. So at low or limiting minima the defect was undone and the film relaxed, and any gain of over 0.05 eV was added back there, and at each minimum that is nearer to that film than to the first. That test can miss a gain, so a low site may still owe some of its depth to one. It can also find a gain that a form hadn't taken, which puts that form too high. A vacancy's O was put back in its own place and in other holes, 24 of them for the lowest sites. Hops between those minima were then tried in rounds, the likeliest to carry the flow first, by nudged elastic bands, and each saddle was converged and relaxed down both sides. It gets the lesser of their gains, and lies no lower than either. A converged elastic band also joins its own ends, at its top, and a low one that failed to was run longer, with twice the images. A band can step over a narrow saddle or a gain, or pass through a minimum or a hop that spans the cell, and so may join its ends too low. A minimum's chain across the cell was counted from the first film. But once the search had ended, up to two refused minima of charge +2 were tested further, if they lay over 0.05 eV under the lowest and had no chain as counted from a film that had relaxed for good. Each was kept if it stayed that low after more tests for a gain, and also after allowing for its change against plain vacancies in a cell four times as large. A gain that those tests found was also added back at any kept minimum that is nearer to its film than to every earlier one. The long-range barrier is the top of the lowest way that was found from a site to its own periodic image, over the cell's lowest site, without the zero-point energy. The diffusivity D is that of one defect in equilibrium on the whole periodic network, as the mean of three axes. The search aims at the lowest way in any direction, so D is often that of one channel, which repeats from cell to cell. Rates are from harmonic transition-state theory with quantum modes and no thermal expansion, times Skodje and Truhlar's tunnelling factor for a parabolic barrier. A prefactor is one saddle's rate divided by exp(−barrier/kT), so it includes the zero-point energy, which the barrier leaves out. Every method's rate has r²SCAN's prefactor, in which any other mode within 15 cm⁻¹ of zero counts as 15. The modes are the whole cell's, at the search's settings. A site's share of the time includes its vibrations' free energy, and a rate from the lowest site counts only for that site's share. Only the sites and saddles that matter most were converged at 540 eV, and have their own hybrids and modes. The rest keep the search's energies, moved as those moved on average, though a hybrid can reorder them by a few tenths of an eV. A linear fit of ours, of the hybrids' energies to interatomic distances, then picked any further minima of charge +2 that a hybrid might put under the lowest, and up to three of those were converged too. One was passed over if it lay in another relaxed film, or if its own or a neighbour's undoing showed a gain in r²SCAN, or by that fit one of over half its depth in a hybrid. No value is the fit's. It also picked saddles to converge, where their assumed heights made a hybrid's way across seem too low or too high. A step's free energy is never taken as lower than that of either end. Where unconverged minima more than halved D in that way, the weightiest were converged too. A missed hop would make D too low, and a missed deeper site too high. A real film also has rarer and deeper sites than one cell, and other defects that trap, so fewer defects should move more slowly there. A formation energy has the Fermi level at the same method's conduction edge, with the atoms at rest, counts O from ½O₂ and H from ½H₂, and has Kumagai and Oba's correction for a charge's images, as the mean over the cell's converged structures at that charge. The level is the Fermi level at which the lowest forms that were found at the two charges tie, wherever they lie in the cell. It's counted from that edge, so one in the gap is negative. D is the vacancy's, as the net flow of O that it carries, and not a tracer's. D at the edge is for the Fermi level at the conduction edge, if the ionised vacancy freely becomes the cell's lowest neutral one, which is assumed not to move. That one's hops would raise it, and a lower neutral form would lower it. It leaves out the charge +1, and the change in vibrations between those two. In, Ga and Zn count as bonded to O within 2.65, 2.35 and 2.5 Å, and to H within 2.45, 2.2 and 2.25. A bond to O is broken or made if it passes that by 0.15 Å on both sides.", "film's_making": "The film is modelled by 8 cubic, periodic and stoichiometric cells of 168 atoms, with no surface and no hydrogen of their own. A learned potential cooled each from a melt, at 10 K/ps from 1,900 to 700 K, at no pressure. r²SCAN relaxed the cells to zero pressure, though a cube keeps a shear stress of about 1 GPa, and aged them: it put a vacancy (neutral, and +2) or a proton at each O, or a hydride beside each metal atom, relaxed, undid that and relaxed again, and kept any form that was over 0.04 eV lower with no O–O or metal–metal bond. A wider search can still find lower ones. A sputtered or ALD film isn't made so, and its structure may differ.", "known_errors": "An ionised vacancy's change fills much of so small a cell, so one cell's figures are rough. In six cells of different compositions, r²SCAN's search went on with more starts at every O, about 65% more hops and a longer anneal at 1,000 K. That found a lower way across in three, by 0.10 to 0.32 eV, and moved the barrier by 0.13 eV (root mean square; 9%) and D at 300 °C by 0.9 of a decade. In 12 cells the lowest site and the two weightiest saddles were converged again in a cell eight times as large, in r²SCAN at the lower cutoff and with no new search. The heights of 19 saddles moved by 0.27 eV (root mean square; 19% of the mean barrier), and by up to 0.8, while 5 didn't converge. None of those cells was of lowered density. A minimum that is nearer to several relaxed films than to the first takes the greatest of their gains, which may be too much. At the search's own sites every method takes r²SCAN's gain, which the lowest has in about a third of the cells. Some of a site's depth in a hybrid may be a gain of the film's that r²SCAN lacks. The remaining tests were of single hops in such films. At the full cutoff and with opposite finite differences, 12 hops' r²SCAN prefactors moved by 0.08 of a decade (root mean square; 20%), but the harmonic approximation itself wasn't tested. At the same structures, 31 r²SCAN barriers differed in VASP by 0.05 eV (root mean square; 6%). Against the RPA at the same structures, 36 barriers of defects with H were on average 12% lower in r²SCAN, and 7 to 8% in HSE06 and DD-PBE0, while HISS's scattered by 12%. For 24 of bare vacancies, the root mean square difference was 5% in HSE06 and DD-PBE0, 10% in r²SCAN and 14% in HISS.", "lab_check": "We found no measured barrier or rate that is known to be this defect's, so these values are unchecked. Models of films' anneals and transistors' drift that were built on like calculations have missed their tests against measurements.", "cell": {"name": "cell 4", "atoms": "In42 Ga14 Zn14 O98", "side_Å": 13.01, "film's_density_g/cm³": 6.27, "defects_per_cm³": "5e+20"}, "search": "709 relaxations and 675 tried hops gave 530 minima and 353 saddles that were kept. Of those, 9 sites and 15 tops were converged at 540 eV and kept, which in r²SCAN at 300 °C have 93% of the defect's time and 77% of the resistance. The main ones are given.", "lowest_sites": [{"site": "O 96 (In4)", "film's_change": {"furthest_move": "Zn by 1.25 Å", "move_over_0.5_Å": "3 Zn, 5 O and 2 In", "bonds_broken": "1 In–O and 4 Zn–O", "bonds_made": "2 In–O, 1 Ga–O and 3 Zn–O"}, "over_the_lowest_eV": {"r²SCAN": 0.0, "HSE06": 0.0, "DD-PBE0": 0.0, "HISS": 0.3, "HSE06, relaxed": 0.0}, "share_of_the_defect's_time_in_r²SCAN": {"100 °C": "26%", "400 °C": "4%"}}, {"site": "O 96 (In4)", "film's_change": {"furthest_move": "Zn by 1.17 Å", "move_over_0.5_Å": "4 Zn, 5 O and 1 In", "bonds_broken": "1 In–O and 6 Zn–O", "bonds_made": "1 In–O, 1 Ga–O and 4 Zn–O"}, "over_the_lowest_eV": {"r²SCAN": 0.1, "HSE06": 0.12, "DD-PBE0": 0.12, "HISS": 0.46, "HSE06, relaxed": 0.11}, "share_of_the_defect's_time_in_r²SCAN": {"100 °C": "7%", "400 °C": "4%"}}, {"site": "O 96 (In4)", "film's_change": {"furthest_move": "Zn by 1.03 Å", "move_over_0.5_Å": "1 Zn, 1 In and 1 O", "bonds_broken": "2 Zn–O", "bonds_made": "1 In–O and 1 Zn–O"}, "over_the_lowest_eV": {"r²SCAN": 0.13, "HSE06": 0.2, "DD-PBE0": 0.21, "HISS": 0.66, "HSE06, relaxed": 0.2}, "share_of_the_defect's_time_in_r²SCAN": {"100 °C": "28%", "400 °C": "20%"}}, {"site": "O 96 (In4)", "film's_change": {"furthest_move": "Zn by 1.03 Å", "move_over_0.5_Å": "1 Zn, 2 In and 2 O", "bonds_broken": "1 In–O and 2 Zn–O", "bonds_made": "4 In–O and 1 Zn–O"}, "over_the_lowest_eV": {"r²SCAN": 0.21, "HSE06": 0.38, "DD-PBE0": 0.4, "HISS": 0.94, "HSE06, relaxed": 0.2}, "share_of_the_defect's_time_in_r²SCAN": {"100 °C": "31%", "400 °C": "53%"}, "notes": ["Converging it again in HSE06 moved an atom by 0.8 Å, to the same structure as another site, so the two count once in relaxed HSE06."]}, {"site": "O 142 (In2Ga)", "film's_change": {"furthest_move": "Ga by 1.28 Å", "move_over_0.5_Å": "2 Ga, 6 O, 1 Zn and 1 In", "bonds_broken": "3 In–O, 1 Ga–O and 2 Zn–O", "bonds_made": "1 In–O, 3 Ga–O and 1 Zn–O"}, "over_the_lowest_eV": {"r²SCAN": 0.48, "HSE06": 0.07, "DD-PBE0": 0.05, "HISS": 0.0, "HSE06, relaxed": 0.01}, "share_of_the_defect's_time_in_r²SCAN": {"100 °C": "0%", "400 °C": "0%"}, "notes": ["The fit picked this site."]}], "lowest_way_across_in_r²SCAN": {"steps": 26, "sites": "O 81 (In2Zn2), O 157 (In2Zn2), O 128 (In2Zn2), O 142 (In2Ga), O 153 (In2Zn), O 159 (In2Ga), O 94 (Ga2Zn), O 125 (InZn3), O 81 (In2Zn2)"}, "limiting_steps": [{"step": "one O shifts, by under 1.5 Å", "top": "a saddle", "sites": ["In2Ga", "In2Zn2"], "O_moves_Å": 0.9, "film's_change": {"furthest_move": "O by 0.90 Å", "move_over_0.5_Å": "1 O", "bonds_broken": "1 In–O", "bonds_made": "1 In–O"}, "moving_O's_metals": "Zn at 1.96 Å (4 O), Zn at 1.96 Å (4 O), In at 2.14 Å (5 O)", "atoms_within_3.5_Å_of_the_moving_O_xyz": "O 0.00 0.00 0.00; Zn -1.70 0.94 0.24; Zn 1.68 0.99 0.25; In 0.04 -1.91 -0.97; In 0.92 -1.15 2.28; O 0.04 -2.64 1.21; O -1.39 2.03 1.79; O 2.47 0.15 1.91; O 2.74 0.97 -1.35; In 0.45 0.82 -3.10; O 0.37 -1.28 -2.96; O 1.41 2.89 0.90; O -1.88 -2.72 -1.02; O -3.43 -0.30 0.53", "imaginary_wavenumber_cm⁻¹": 68, "over_the_lowest_site_eV": {"r²SCAN": 1.29, "HSE06": 1.18, "DD-PBE0": 1.18, "HISS": 1.41, "HSE06, relaxed": 1.18}, "prefactor_from_r²SCAN's_lowest_site_THz": {"100 °C": 1.6, "200 °C": 2.0, "300 °C": 2.2, "400 °C": 2.4}, "share_of_the_network's_resistance_in_r²SCAN": {"100 °C": "42%", "400 °C": "16%"}}, {"step": "O moves into the vacancy", "top": "a shallow minimum, from which the path falls with no saddle", "sites": ["In3", "InGaZn"], "O_moves_Å": 1.69, "film's_change": {"furthest_move": "O by 1.69 Å", "move_over_0.5_Å": "12 O, 2 In, 1 Zn and 3 Ga", "bonds_broken": "5 In–O, 4 Ga–O and 1 Zn–O", "bonds_made": "7 In–O, 1 Ga–O and 3 Zn–O"}, "moving_O's_metals": "In at 2.03 Å (5 O), In at 2.09 Å (6 O), In at 2.12 Å (5 O)", "atoms_within_3.5_Å_of_the_moving_O_xyz": "O 0.00 0.00 0.00; In 0.85 -1.83 -0.19; In -1.81 0.51 -0.92; In -0.04 1.25 1.71; O 2.68 -0.38 -0.49; O -2.67 -0.78 0.60; O -1.76 2.14 0.65; O 1.69 2.29 1.13; O -1.10 1.58 -2.63; O 1.29 0.16 2.99; O 0.71 -2.69 1.75; Ga 3.07 1.42 0.19; O -2.29 -1.29 -2.19; O -0.57 -3.35 -0.60; Ga 2.62 0.32 -2.25", "over_the_lowest_site_eV": {"r²SCAN": 1.38, "HSE06": 1.29, "DD-PBE0": 1.28, "HISS": 1.46, "HSE06, relaxed": 1.22}, "share_of_the_network's_resistance_in_r²SCAN": {"100 °C": "20%", "400 °C": "24%"}}, {"step": "the film rearranges about the defect", "top": "a saddle", "sites": ["In2Zn2"], "O_moves_Å": 0.93, "film's_change": {"furthest_move": "O by 0.93 Å", "move_over_0.5_Å": "1 O and 1 In", "bonds_broken": "2 In–O and 1 Zn–O", "bonds_made": "2 In–O"}, "moving_O's_metals": "Ga at 1.82 Å (4 O), In at 2.06 Å (5 O)", "atoms_within_3.5_Å_of_the_moving_O_xyz": "O 0.00 0.00 0.00; Ga 0.33 -1.45 -1.06; In -0.87 1.27 -1.37; O 0.33 -0.35 -2.64; O -2.25 1.51 0.22; In -2.65 -0.56 0.82; In 2.19 1.80 0.28; O 1.88 -2.23 -0.60; O -1.38 -2.10 1.83; O 0.71 2.94 1.15; O -2.76 -1.46 -1.13; O 0.46 0.33 3.43; O 2.37 1.87 -1.74", "imaginary_wavenumber_cm⁻¹": 118, "over_the_lowest_site_eV": {"r²SCAN": 1.3, "HSE06": 1.17, "DD-PBE0": 1.17, "HISS": 1.43, "HSE06, relaxed": 1.16}, "prefactor_from_r²SCAN's_lowest_site_THz": {"100 °C": 6.0, "200 °C": 7.2, "300 °C": 8.0, "400 °C": 8.5}, "share_of_the_network's_resistance_in_r²SCAN": {"100 °C": "15%", "400 °C": "6%"}}, {"step": "the film rearranges about the defect", "top": "a shallow minimum, from which the path falls with no saddle", "sites": ["In2Zn2"], "O_moves_Å": 0.59, "film's_change": {"furthest_move": "Zn by 0.88 Å", "move_over_0.5_Å": "2 Zn and 1 O", "bonds_broken": "3 Zn–O", "bonds_made": "2 Zn–O"}, "moving_O's_metals": "Zn at 2.02 Å (4 O), Zn at 2.14 Å (4 O), Zn at 2.21 Å (4 O), In at 2.27 Å (6 O)", "atoms_within_3.5_Å_of_the_moving_O_xyz": "O 0.00 0.00 0.00; Zn -1.68 0.91 0.65; Zn 1.31 0.40 -1.64; Zn -0.34 -1.93 -1.02; In 1.65 0.20 1.55; Zn -1.28 -1.23 2.10; O 2.45 1.26 -0.34; O 1.47 -1.53 -1.91; O -2.78 -0.88 0.87; O 0.34 -0.49 3.09; O -1.96 -1.41 -2.07; Zn -2.26 0.45 -2.25; O -2.76 1.56 -0.78; O 2.52 -1.74 1.29; O -1.46 1.96 2.29; In 1.25 3.13 -0.24; O 0.40 -3.44 -0.04; O 1.57 2.48 1.85", "over_the_lowest_site_eV": {"r²SCAN": 1.33, "HSE06": 1.27, "DD-PBE0": 1.27, "HISS": 1.59}, "share_of_the_network's_resistance_in_r²SCAN": {"100 °C": "0%", "400 °C": "0%"}, "sets_the_barrier_in": ["r²SCAN", "HSE06, relaxed"], "notes": ["Converging it again in HSE06 moved an atom by 0.8 Å, to another structure, so that has no value."]}, {"step": "the film rearranges about the defect", "top": "a saddle", "sites": ["In2Zn2"], "O_moves_Å": 0.62, "film's_change": {"furthest_move": "Zn by 0.89 Å", "move_over_0.5_Å": "1 Zn and 1 O", "bonds_broken": "1 Zn–O", "bonds_made": "1 In–O and 1 Zn–O"}, "moving_O's_metals": "Zn at 2.02 Å (4 O), Zn at 2.12 Å (4 O), In at 2.24 Å (6 O), Zn at 2.36 Å (4 O)", "atoms_within_3.5_Å_of_the_moving_O_xyz": "O 0.00 0.00 0.00; Zn -1.68 0.98 0.57; Zn -0.31 -1.81 -1.06; In 1.67 0.25 1.47; Zn 1.47 0.47 -1.79; Zn -1.23 -1.15 1.98; O 2.46 1.33 -0.42; O 1.50 -1.45 -2.00; O -2.77 -0.82 0.77; O 0.38 -0.43 3.03; O -1.93 -1.35 -2.16; Zn -2.24 0.51 -2.35; O 2.55 -1.69 1.21; O -2.72 1.63 -0.88; O -1.44 2.03 2.20; O 0.45 -3.37 -0.15; In 1.26 3.19 -0.33; O 1.59 2.54 1.76", "imaginary_wavenumber_cm⁻¹": 78, "over_the_lowest_site_eV": {"r²SCAN": 1.34, "HSE06": 1.27, "DD-PBE0": 1.27, "HISS": 1.58, "HSE06, relaxed": 1.26}, "prefactor_from_r²SCAN's_lowest_site_THz": {"100 °C": 2.6, "200 °C": 2.7, "300 °C": 2.8, "400 °C": 2.9}, "share_of_the_network's_resistance_in_r²SCAN": {"100 °C": "0%", "400 °C": "0%"}, "sets_the_barrier_in": ["HSE06", "DD-PBE0", "HISS"]}], "long-range_barrier_eV": {"r²SCAN": 1.33, "HSE06": 1.26, "DD-PBE0": 1.27, "HISS": 1.58, "HSE06, relaxed": 1.25}, "its_range_across_methods": {"eV": 0.33, "percent_of_their_mean": 25}, "that_barrier_plus_the_lowest_site's_formation_energy_eV": {"r²SCAN": 2.87, "HSE06": 3.06, "DD-PBE0": 3.78, "HISS": 4.19, "HSE06, relaxed": 3.13}, "plainly_relaxed_vacancies_over_the_lowest_site_in_r²SCAN_eV": {"least": 0.19, "median": 1.44}, "level_(+2/0)_between_the_lowest_forms,_from_the_conduction_edge_eV": {"r²SCAN": 0.53, "HSE06": 0.29, "DD-PBE0": -0.05, "HISS": 0.1, "HSE06, relaxed": 0.25}, "diffusivity": {"100 °C": {"log10_of_D_in_cm²/s": {"r²SCAN": -19.7, "HSE06": -18.0, "DD-PBE0": -17.9, "HISS": -19.8, "HSE06, relaxed": -17.9}, "range_in_decades": 2.0, "log10_of_D_at_the_edge": {"r²SCAN": -19.7, "HSE06": -18.0, "DD-PBE0": -19.1, "HISS": -19.9, "HSE06, relaxed": -17.9}}, "200 °C": {"log10_of_D_in_cm²/s": {"r²SCAN": -16.1, "HSE06": -14.5, "DD-PBE0": -14.4, "HISS": -15.6, "HSE06, relaxed": -14.4}, "range_in_decades": 1.7, "log10_of_D_at_the_edge": {"r²SCAN": -16.1, "HSE06": -14.5, "DD-PBE0": -15.2, "HISS": -15.7, "HSE06, relaxed": -14.4}}, "300 °C": {"log10_of_D_in_cm²/s": {"r²SCAN": -13.8, "HSE06": -12.3, "DD-PBE0": -12.2, "HISS": -12.8, "HSE06, relaxed": -12.2}, "range_in_decades": 1.6, "log10_of_D_at_the_edge": {"r²SCAN": -13.8, "HSE06": -12.3, "HSE06, relaxed": -12.2}}, "400 °C": {"log10_of_D_in_cm²/s": {"r²SCAN": -12.1, "HSE06": -10.8, "DD-PBE0": -10.7, "HISS": -10.9, "HSE06, relaxed": -10.6}, "range_in_decades": 1.5, "log10_of_D_at_the_edge": {"r²SCAN": -12.1, "HSE06": -10.8, "DD-PBE0": -11.0, "HISS": -11.1, "HSE06, relaxed": -10.6}}}, "Arrhenius_fit_of_D": {"activation_energy_eV": {"r²SCAN": 1.25, "HSE06": 1.2, "DD-PBE0": 1.19, "HISS": 1.48, "HSE06, relaxed": 1.21}, "log10_of_D0_in_cm²/s": {"r²SCAN": -2.8, "HSE06": -1.8, "DD-PBE0": -1.8, "HISS": 0.2, "HSE06, relaxed": -1.6}}, "notes": ["In the search, the defect was undone at 101 minima of charge +2, and the film gained under 0.05 eV at each.", "Of the minima that the fit picked, 2 were converged and kept.", "In relaxed HSE06 the barrier rests on a top that has only its HSE06 single point, moved as the others' were.", "At 3 of the converged sites and tops the run in relaxed HSE06 failed or moved away, so the HSE06 single point stands in, plus the others' mean change on relaxing."], "run_times": ["rough r²SCAN relaxations of a search, in our DFT code, 17 runs (168 atoms): 37 to 415 s each on 8 vCPUs (AMD EPYC, Intel Xeon).", "rough r²SCAN searches for saddles, from guesses or nudged elastic bands, with their descents, in our DFT code, 219 runs (167 atoms): 29 to 150 s each on one H200.", "rough r²SCAN searches for saddles, from guesses or nudged elastic bands, with their descents, in our DFT code, 6 runs (167 atoms): 49 to 176 s each on one H100.", "rough r²SCAN relaxations of a search, in our DFT code, 344 runs (168 atoms): 8 to 46 s each on one H200.", "rough r²SCAN relaxations of a search, in our DFT code, 5 runs (168 atoms): 19 to 30 s each on one H100.", "rough r²SCAN nudged elastic bands with twice the images, and their saddles and descents, in our DFT code, 3 runs (167 atoms): 59 to 78 s each on one H200.", "r²SCAN relaxation and single point, in our DFT code, 10 runs (167 atoms): 13 to 17 s each on one H200.", "single points in HSE06, DD-PBE0, HISS, with the search for lower states, in our DFT code, 17 runs (167 atoms): 37 to 79 s each on one H200.", "HSE06 relaxation and single point, in our DFT code, 10 runs (167 atoms): 21 to 29 s each on one H200.", "the whole cell's rough r²SCAN force constants, by finite differences, in our DFT code, 14 runs (167 atoms): 112 to 159 s each on one H200.", "r²SCAN saddle search and single point, in our DFT code, 7 runs (167 atoms): 13 to 22 s each on one H200.", "HSE06 saddle search and single point, in our DFT code, 7 runs (167 atoms): 30 to 41 s each on one H200.", "the molecule O₂ in each method, in our DFT code (2 atoms): 46 s on one H200.", "r²SCAN saddle search and single point, in our DFT code, 3 runs (167 atoms): 327 to 491 s each on 8 vCPUs (AMD EPYC, Intel Xeon).", "single points in HSE06, DD-PBE0, HISS, with the search for lower states, in our DFT code, 6 runs (167 atoms): 38 to 58 s each on one H100.", "HSE06 saddle search and single point, in our DFT code, 3 runs (167 atoms): 29 to 34 s each on one H100.", "the whole cell's rough r²SCAN force constants, by finite differences, in our DFT code, 5 runs (167 atoms): 127 to 166 s each on one H100.", "r²SCAN relaxation and single point, in our DFT code, 3 runs (167 atoms): 171 to 416 s each on 8 vCPUs (AMD EPYC, Intel Xeon).", "HSE06 relaxation and single point, in our DFT code, 3 runs (167 atoms): 25 to 34 s each on one H100."]}